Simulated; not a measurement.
{"formula": "NaCmMo2O8", "space_group": "I-4", "property": "Bader charges", "method": {"name": "r²SCAN, with Bader's analysis of the density", "program": "our DFT code", "known_error": "In our tests on over 100 crystals, our DFT code's and VASP's mean charges of an element differed by 0.01 e in the median, and by about 0.3 e at most, in perchlorates, where our DFT code's match a calculation with all the electrons."}, "notes": ["A Bader charge is not an oxidation state: in a salt it's usually smaller, and in an alloy it also counts how the atoms share the space.", "Our own script averages the atoms' charges, and gives any maximum of the density on a bond between two like atoms of a non-metal or metalloid to those atoms.", "The values leave out spin–orbit coupling.", "The remaining notes are on the crystal's structure and ground state.", "Nearly all the compounds of Cm from which the hull is built are copies of like elements' compounds, so a missing competing phase is likelier than usual.", "In a wide-gap oxide of Ti, V, Nb, Ta, Mo or W, the gap in r²SCAN is typically 0 to 15% below the measured edge of absorption, by our tests.", "With spin–orbit coupling a gap in r²SCAN is usually too narrow, so it needn't be nearer the real one than the gap without.", "r²SCAN can choose the wrong magnetic order, or give one to a crystal that really has none."], "structure": {"cell": {"a": 5.263, "c": 11.435}, "sites": [["Na", "2a", 0, 0, 0], ["Cm", "2c", 0, 0.5, 0.25], ["Mo", "2b", 0, 0, 0.5], ["Mo", "2d", 0, 0.5, 0.75], ["O", "8g", 0.1442, 0.2392, 0.4128], ["O", "8g", 0.1541, 0.7416, 0.8321]], "relaxed_in": "r²SCAN", "starting_structure": "a guess, made by putting other elements into another crystal's structure, with its cell estimated from like compounds, by learned potentials and a fit to DFT's volumes"}, "values": {"mean_charges_e": {"Na": 0.9, "Cm": 2.27, "Mo": 2.76, "O": -1.09}, "mean_basin_volumes_Å3": {"Na": 8.3, "Cm": 16.5, "Mo": 9.8, "O": 14.3}}, "ground_state": {"method": "r²SCAN", "program": "our DFT code", "energy_above_hull_meV_per_atom": 0, "magnetic_order": "antiferromagnetic"}, "run_times": {"this_property": ["Our DFT code, r²SCAN single point with Bader charges (24 atoms, 128 k-points, spin-polarised): 88 s on 16 vCPUs (Intel Xeon)."]}}